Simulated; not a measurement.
{"property": "segregation of a dopant, solute or vacancy to a planar fault", "host": "RhAl", "host_structure": "B2", "fault": "antiphase boundary on (1 1 0), with a shift of 1/2[1 -1 1]", "guest": "W on a site of Al", "series": ["Guests on sites of Al at the antiphase boundary on (1 1 0), with a shift of 1/2[1 -1 1] in B2 RhAl"], "definition": "A segregation energy is that of the cell with the guest at a site, less that with it at the reference, 11.6 Å from the fault's middle. A negative one means that the fault binds the guest. As the clean fault relaxed, its two sides moved 0.8 Å sideways from the ideal structure's.", "method": "r²SCAN, with plane waves and PAW, in a fixed periodic cell of 132 sites, in which the faults lie 23 Å apart and the guest 8.4 Å from its images. The learned potential PET-MAD, which knows no charge, relaxed 15 starts, with the guest or its neighbours pushed off each site. r²SCAN relaxed every atom, from each ideal site, keeping each start's symmetry. The plane waves faded out smoothly about a cutoff of 450 eV, with Gaussian smearing of 0.2 eV, and energies are taken to zero width. It was relaxed on 3×3×1 k-points, and its energy is on 9×8×2. The DFT code's search for lower electronic states ran on each final structure, on the coarser mesh, and included magnetic ones. PBEsol and RPBE repeated the main sites as single points on r²SCAN's structures, at 360 and 360 eV. The structures were scaled by 0.998 for PBEsol and 1.014 for RPBE, which brings the pure host to that functional's own volume. There is no spin–orbit coupling, and no vibration or temperature. Neighbours are listed out to 3.15 Å, or to 1.22 times the nearest one's distance if that is more.", "known_errors": "These segregation energies haven't been checked against measurements. Wider or longer cells, or denser k-meshes, moved the energies of ten substitutional solutes in nonmagnetic elemental metals by 0.005 eV (5%) on average, and at most by 0.02. Larger cells weren't tried in compounds. A search with three times the starts and no symmetry changed one of 13 cases drawn at random, none of them an interstitial, by over 0.01 eV. That was Ni in TiN, by 0.06, which can leave its site in several directions. A metal's expansion is an estimate, corrected by the finer mesh's stress and a guessed stiffness, and can differ by 0.05 Å from its relaxed structure's.", "segregation_energy_on_the_site_nearest_the_fault's_middle_eV": {"r2SCAN": -1.393, "PBEsol": -1.307, "RPBE": -1.194}, "agreement": "The methods agree on the sign. They span 0.199, or 15% of their mean size.", "sites": [{"height_ang": 1.07, "segregation_energy_eV": {"r2SCAN": -1.393, "PBEsol": -1.307, "RPBE": -1.194}, "r2SCAN": {"without_the_guest": {"neighbours_ang": "1 Rh at 2.560, 2 Rh at 2.568, 2 Rh at 2.594, 2 Rh at 2.648, 2 Al at 2.847, 1 Al at 2.946, 2 Al at 2.979, 1 Al at 3.026", "bader_charge_e": 2.0}, "neighbours_ang": "1 Rh at 2.513, 2 Rh at 2.531, 1 Rh at 2.607, 1 Rh at 2.612, 2 Rh at 2.668, 2 Al at 2.864, 1 Al at 2.997, 1 Al at 3.007, 1 Al at 3.040, 1 Al at 3.066", "move_off_the_site_ang": 0.07, "bader_charge_e": 0.88, "segregation_on_the_coarser_mesh_eV": -1.437}}, {"height_ang": 3.18, "segregation_energy_eV": {"r2SCAN": -0.902, "PBEsol": -0.854, "RPBE": -0.785}, "r2SCAN": {"without_the_guest": {"neighbours_ang": "2 Rh at 2.518, 4 Rh at 2.580, 2 Rh at 2.621, 1 Al at 2.946, 2 Al at 2.979, 1 Al at 2.987, 1 Al at 3.003, 1 Al at 3.026", "bader_charge_e": 2.14}, "neighbours_ang": "2 Rh at 2.508, 4 Rh at 2.580, 2 Rh at 2.662, 1 Al at 2.981, 2 Al at 3.013, 1 Al at 3.031, 1 Al at 3.039, 1 Al at 3.060", "move_off_the_site_ang": 0.04, "bader_charge_e": 1.05, "segregation_on_the_coarser_mesh_eV": -0.928}}, {"height_ang": 5.31, "segregation_energy_eV": {"r2SCAN": -0.29}, "r2SCAN": {"without_the_guest": {"neighbours_ang": "2 Rh at 2.539, 4 Rh at 2.580, 2 Rh at 2.595, 3 Al at 2.979, 2 Al at 2.986, 1 Al at 3.003", "bader_charge_e": 2.15}, "neighbours_ang": "2 Rh at 2.542, 4 Rh at 2.582, 2 Rh at 2.614, 2 Al at 3.011, 2 Al at 3.021, 2 Al at 3.030", "move_off_the_site_ang": 0.02, "bader_charge_e": 1.03, "segregation_on_the_coarser_mesh_eV": -0.32}}, {"height_ang": 9.53, "segregation_energy_eV": {"r2SCAN": -0.009}, "r2SCAN": {"without_the_guest": {"neighbours_ang": "2 Rh at 2.570, 6 Rh at 2.580, 5 Al at 2.979, 1 Al at 2.984", "bader_charge_e": 2.15}, "neighbours_ang": "3 Rh at 2.583, 3 Rh at 2.586, 2 Rh at 2.593, 2 Al at 3.010, 4 Al at 3.017", "move_off_the_site_ang": 0.0, "bader_charge_e": 1.0, "segregation_on_the_coarser_mesh_eV": -0.021}}, {"height_ang": 11.64, "role": "the reference", "stands_at_eV": 0.0, "r2SCAN": {"without_the_guest": {"neighbours_ang": "8 Rh at 2.579, 6 Al at 2.979", "bader_charge_e": 2.15}, "neighbours_ang": "8 Rh at 2.587, 2 Al at 3.009, 4 Al at 3.016", "move_off_the_site_ang": 0.0, "bader_charge_e": 1.0}}], "relaxation_volume_at_the_reference_from_the_cell's_pressure_r2SCAN_ang3": 6.6, "clean_fault_r2SCAN": {"energy_mJ_per_m2": 744, "expansion_along_the_normal_ang": 0.2, "volume_for_each_site_ang3": 13.33}, "perfect_crystal_r2SCAN": {"space_group": "Pm-3m (221)", "unstrained_cell_to_which_the_indices_refer": {"a_ang": 2.979, "b_ang": 2.979, "c_ang": 2.979, "alpha": 90.0, "beta": 90.0, "gamma": 90.0}, "bulk_modulus_at_fixed_shape_and_sites_GPa": 213}, "structures_r2SCAN": {"about": "The atoms are those nearest the guest, in Å from it, with z along the fault's normal.", "cell_ang": [[0.0, 8.425, 0.0], [-8.936, 0.0, 0.0], [-1.489, 0.828, 23.366]], "at_a_height_of_1.07_ang": ["W 0.000 0.000 0.000", "Rh 0.007 1.161 -2.229", "Rh -1.477 -2.050 0.142", "Rh 1.483 -2.047 0.137", "Rh -1.478 2.144 0.128", "Rh 1.486 2.145 0.127", "Rh -1.479 -0.003 2.219", "Rh 1.490 -0.003 2.216", "Al -1.522 -0.949 -2.230", "Al 1.530 -0.947 -2.230", "Al -2.997 0.043 0.032", "Al 3.007 0.044 0.030", "Al 0.005 2.115 2.184", "Al 0.005 -2.134 2.202", "Rh 0.006 -3.054 -2.267", "Rh -2.972 1.161 -2.268", "Rh 2.985 1.163 -2.269", "Al 0.006 -4.178 0.033", "Al -1.499 3.294 -2.195", "Al 1.508 3.295 -2.195", "Al -2.984 2.103 2.171", "Al 2.994 2.103 2.171", "Al -2.984 -2.114 2.176", "Al 2.993 -2.114 2.174", "Al 0.006 -0.016 4.297", "Rh 0.004 -0.859 -4.364", "Al -1.497 1.231 -4.307", "Al 1.508 1.231 -4.307"], "at_the_reference": ["W 0.000 0.000 0.000", "Rh 1.496 -2.109 -0.002", "Rh 1.496 2.110 -0.002", "Rh -1.496 -2.110 0.002", "Rh -1.496 2.109 0.002", "Rh -1.494 0.000 2.114", "Rh 1.494 0.000 -2.114", "Rh 1.496 0.000 2.113", "Rh -1.496 0.000 -2.113", "Al 3.009 0.000 0.001", "Al -3.009 0.000 -0.001", "Al -0.001 -2.129 -2.136", "Al 0.001 2.129 2.136", "Al 0.001 -2.130 2.137", "Al -0.001 2.130 -2.137", "Al 0.000 4.213 0.000", "Al 2.986 -2.110 -2.122", "Al 2.986 2.110 2.122", "Al 2.985 2.110 -2.122", "Al -2.985 -2.110 2.122", "Al -2.986 -2.110 -2.122", "Al -2.986 2.110 2.122", "Al 2.986 -2.110 2.122", "Al -2.986 2.110 -2.122", "Al 0.001 -0.002 4.241", "Al -0.001 0.002 -4.241"]}, "run_times": ["r²SCAN relaxation of the perfect crystal, in the DFT code (2 atoms): 13 s on 8 vCPUs (AMD EPYC).", "a search of a boundary's structures on the learned potential PET-MAD (22 atoms): 45 s on 16 vCPUs (AMD EPYC).", "r²SCAN relaxation of a fault, with single points of it and of the perfect crystal, in the DFT code (22 atoms): 514 s on 16 vCPUs (AMD EPYC).", "a search of a guest's sites and forms on the learned potential PET-MAD (132 atoms): 35 s on 16 vCPUs (Intel Xeon).", "r²SCAN runs of the wide cell without a guest, in the DFT code, 2 runs (132 atoms): 329 to 415 s each on 16 vCPUs (AMD EPYC, AMD EPYC 9755).", "r²SCAN relaxation and single point of a guest at one site, in the DFT code, 5 runs (132 atoms): 991 to 2,529 s each on 16 vCPUs (AMD EPYC, AMD EPYC 9755, Intel Xeon 6975P-C, Intel Xeon Platinum 8488C).", "PBEsol search for the perfect crystal's volume, in the DFT code (2 atoms): 5 s on 8 vCPUs (AMD EPYC).", "PBEsol single points on r²SCAN's structures, in the DFT code, 3 runs (132 atoms): 647 to 849 s each on 16 vCPUs (AMD EPYC 9755, Intel Xeon 6975P-C, Intel Xeon Platinum 8488C).", "RPBE search for the perfect crystal's volume, in the DFT code (2 atoms): 7 s on 8 vCPUs (AMD EPYC).", "RPBE single points on r²SCAN's structures, in the DFT code, 3 runs (132 atoms): 654 to 922 s each on 16 vCPUs (AMD EPYC 9755, Intel Xeon Platinum 8488C)."]}